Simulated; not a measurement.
{"formula": "LiLa4PdO8", "space_group": "Cmmm", "property": "magnetic ground state among collinear orders", "method": {"name": "r²SCAN", "program": "dft", "known_error": "On insulators without a U in our tests, it told rightly whether a magnet has a net moment or is an antiferromagnet in 124 of 135, missed measured ordered moments by 0.4 μB on average, and gave an order to 9 of 22 that really have none. Its competing phases and elements may have used any of our builds. Put on one zero, their energies agreed within 0.13 meV per atom in nine of ten, but about one magnetic run in fifty ended in another state."}, "notes": ["The moments are spins alone, and a site's is that within a sphere whose radius is about 0.4 of its atom's shortest bond.", "A label such as O2 counts that element's sites, in the structure's order."], "caution": "Some of these results are doubtful; see the notes after them.", "structure": {"cell": {"a": 5.707, "b": 12.537, "c": 5.708}, "sites": [["Li", "2a", 0, 0, 0], ["La", "4i", 0, 0.3518, 0], ["La", "4j", 0, 0.1491, 0.5], ["Pd", "2c", 0.5, 0, 0.5], ["O", "8m", 0.25, 0.25, 0.2488], ["O", "8o", 0.2536, 0, 0.2538]], "relaxed_in": "r²SCAN", "starting_structure": "a guess, made by putting other elements into another crystal's structure, and relaxing or resizing it with learned potentials"}, "values": {"magnetic_order": "antiferromagnetic", "kind_of_order_is_decided_in_this_method": true, "net_moment_μB_per_formula_unit": 0.0, "site_moments_μB": {"Pd": [0.36, -0.36], "O2": [0.09, -0.09]}, "list_of_orders": [{"order": "the ground state's order (spins opposed in all of the Pd–Pd pairs at 5.71 Å and half at 6.88 Å)", "energy_meV_per_magnetic_atom": -18.0}, {"order": "spins opposed in half of the Pd–Pd pairs at 5.71 Å and half at 6.88 Å", "energy_meV_per_magnetic_atom": -7.9}, {"order": "spins opposed in half of the Pd–Pd pairs at 5.71 Å and all at 6.88 Å", "energy_meV_per_magnetic_atom": -6.1}, {"order": "spins opposed in half of the Pd–Pd pairs at 5.71 Å and none at 6.88 Å", "energy_meV_per_magnetic_atom": -6.0}, {"order": "parallel spins", "energy_meV_per_magnetic_atom": 0}]}, "ground_state": {"method": "r²SCAN", "program": "dft", "energy_above_hull_meV_per_atom": 13}, "notes_on_the_results": {"notes": ["By their coarse meshes of k-points, the list's energies can be several meV off.", "Spins are opposed in all of the Pd–Pd pairs at 5.71 Å and in half at 6.89 Å. The spins form alternating (111) layers, 3.8 Å apart.", "This is the lowest state found from seven collinear starts. The list's distances and energies, per Pd, are from rougher runs with fewer k-points, on the structure relaxed from parallel spins. With the two compared states relaxed and with the full k-points, this state lies 18.2 meV per Pd below parallel spins. The list leaves out further states, from +1.3 up.", "Without a U, the gap in r²SCAN of a compound with moments on an open d shell can be several times too narrow."]}}